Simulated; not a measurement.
{"series": "Diffusion of Y along grain boundaries of Cu (fcc)", "what_changes": "the boundary", "about": "These values are gathered from the members' own records, and the series may have further members that aren't given here. A pair of members is compared in the methods that have both. The methods disagree on it if two put it in opposite orders, each by more than any stated margin, and it's otherwise too close to tell if one is within that margin. Signs are counted likewise. A percentage is null where the mean size is within the margin. Agreement between methods doesn't show that they're right.", "quantities": [{"quantity": "activation energy in the easiest direction, in eV", "methods_and_checks": ["r²SCAN forms and saddles in the DFT code, from a learned potential's search, with the other methods as single points on those structures, scaled to their own lattices. They're at 0 K, with one defect in a small periodic cell. Each activation energy counts from the lowest state in its own cell, so a boundary that binds the mover can have a higher one than the crystal and still carry more. H, B, C, N and O were made to travel only as interstitials. This sort missed its lab check, of activation energies in metals. Differences between guests in one metal were off by 0.41 eV, or 148% of their measured size. Differences between metals' self-diffusion were off by 0.50 eV, or 54% of their measured size. Most guests' measurements are of the triple product, which includes segregation, and were compared with the route's top over the guest in the perfect crystal. The median of three of our higher-energy boundaries stood for a polycrystal. Each was taken in its easiest direction, though a real polycrystal needs the harder ones too."], "members": [{"member": "Σ3 (111)[1-10] symmetric tilt boundary", "r²SCAN": 1.18, "PBEsol": 1.3, "RPBE": 1.02}, {"member": "Σ11 (113)[1-10] symmetric tilt boundary", "note": "For Y in place of Cu, with one Cu vacancy, at the boundary: in this narrow cell it can travel through its periodic image, by a closed row of displaced atoms or by leaving a part of itself behind, which is no lone defect's route. Such forms, and the hops whose proposed paths do so, were set aside. ", "r²SCAN": 1.99, "PBEsol": 2.03, "RPBE": 1.69}, {"member": "Σ5 (310)[001] symmetric tilt boundary", "note": "For Y as an interstitial, or on a site beside an interstitial Cu atom, at the boundary: its highest hop along [001] moves 5 atoms at once, by 7.8 Å in all, in a cell only 9.1 Å wide, so its barrier may depend on that width.", "r²SCAN": 2.1, "PBEsol": 2.06, "RPBE": 1.74}, {"member": "Σ5 (210)[001] symmetric tilt boundary", "note": "For Y in place of Cu, with one Cu vacancy, at the boundary: in this narrow cell it can travel through its periodic image, by a closed row of displaced atoms or by leaving a part of itself behind, which is no lone defect's route. Such forms, and the hops whose proposed paths do so, were set aside. For Y in place of Cu, with one Cu vacancy, at the boundary: its highest hop along [001] moves 4 atoms at once, by 9.6 Å in all, in a cell only 8.8 Å wide, so its barrier may depend on that width.", "r²SCAN": 1.67, "PBEsol": 1.79, "RPBE": 1.46}], "agreement": {"all methods": {"on_each_member's_sign": {"agree": 4, "disagree": 0}, "on_each_pair's_order": {"agree": 5, "disagree": 0, "too_close_to_tell": 1}}, "PBEsol against r²SCAN": {"on_each_member's_sign": {"agree": 4, "disagree": 0}, "on_each_pair's_order": {"agree": 5, "disagree": 0, "too_close_to_tell": 1}, "mean_difference": 0.06, "mean_absolute_difference_as_percent_of_the_mean_size": 4.6, "mean_absolute_difference_in_changes_between_members_as_percent_of_their_mean_size": 18.2}, "RPBE against r²SCAN": {"on_each_member's_sign": {"agree": 4, "disagree": 0}, "on_each_pair's_order": {"agree": 5, "disagree": 0, "too_close_to_tell": 1}, "mean_difference": -0.258, "mean_absolute_difference_as_percent_of_the_mean_size": 14.8, "mean_absolute_difference_in_changes_between_members_as_percent_of_their_mean_size": 22.4}}}, {"quantity": "segregation energy of the lowest state, in eV (negative where it's bound)", "methods_and_checks": ["r²SCAN forms and saddles in the DFT code, from a learned potential's search, with the other methods as single points on those structures, scaled to their own lattices. They're at 0 K, with one defect in a small periodic cell. Each activation energy counts from the lowest state in its own cell, so a boundary that binds the mover can have a higher one than the crystal and still carry more. H, B, C, N and O were made to travel only as interstitials. This sort missed its lab check, of activation energies in metals. Differences between guests in one metal were off by 0.41 eV, or 148% of their measured size. Differences between metals' self-diffusion were off by 0.50 eV, or 54% of their measured size. Most guests' measurements are of the triple product, which includes segregation, and were compared with the route's top over the guest in the perfect crystal. The median of three of our higher-energy boundaries stood for a polycrystal. Each was taken in its easiest direction, though a real polycrystal needs the harder ones too."], "members": [{"member": "Σ3 (111)[1-10] symmetric tilt boundary"}, {"member": "Σ11 (113)[1-10] symmetric tilt boundary", "note": "For Y in place of Cu, with one Cu vacancy, at the boundary: in this narrow cell it can travel through its periodic image, by a closed row of displaced atoms or by leaving a part of itself behind, which is no lone defect's route. Such forms, and the hops whose proposed paths do so, were set aside. ", "r²SCAN": -1.41, "PBEsol": -1.31, "RPBE": -1.17}, {"member": "Σ5 (310)[001] symmetric tilt boundary", "note": "For Y as an interstitial, or on a site beside an interstitial Cu atom, at the boundary: its highest hop along [001] moves 5 atoms at once, by 7.8 Å in all, in a cell only 9.1 Å wide, so its barrier may depend on that width.", "r²SCAN": -2.4, "PBEsol": -2.32, "RPBE": -1.98}, {"member": "Σ5 (210)[001] symmetric tilt boundary", "note": "For Y in place of Cu, with one Cu vacancy, at the boundary: in this narrow cell it can travel through its periodic image, by a closed row of displaced atoms or by leaving a part of itself behind, which is no lone defect's route. Such forms, and the hops whose proposed paths do so, were set aside. For Y in place of Cu, with one Cu vacancy, at the boundary: its highest hop along [001] moves 4 atoms at once, by 9.6 Å in all, in a cell only 8.8 Å wide, so its barrier may depend on that width.", "r²SCAN": -2.55, "PBEsol": -2.5, "RPBE": -2.13}]}, {"quantity": "activation energy in the easiest direction less the perfect crystal's, in eV", "methods_and_checks": ["r²SCAN forms and saddles in the DFT code, from a learned potential's search, with the other methods as single points on those structures, scaled to their own lattices. They're at 0 K, with one defect in a small periodic cell. Each activation energy counts from the lowest state in its own cell, so a boundary that binds the mover can have a higher one than the crystal and still carry more. H, B, C, N and O were made to travel only as interstitials. This sort missed its lab check, of activation energies in metals. Differences between guests in one metal were off by 0.41 eV, or 148% of their measured size. Differences between metals' self-diffusion were off by 0.50 eV, or 54% of their measured size. Most guests' measurements are of the triple product, which includes segregation, and were compared with the route's top over the guest in the perfect crystal. The median of three of our higher-energy boundaries stood for a polycrystal. Each was taken in its easiest direction, though a real polycrystal needs the harder ones too."], "members": [{"member": "Σ3 (111)[1-10] symmetric tilt boundary", "r²SCAN": -0.13, "PBEsol": -0.12, "RPBE": -0.12}, {"member": "Σ11 (113)[1-10] symmetric tilt boundary", "note": "For Y in place of Cu, with one Cu vacancy, at the boundary: in this narrow cell it can travel through its periodic image, by a closed row of displaced atoms or by leaving a part of itself behind, which is no lone defect's route. Such forms, and the hops whose proposed paths do so, were set aside. ", "r²SCAN": 0.68, "PBEsol": 0.6, "RPBE": 0.55}, {"member": "Σ5 (310)[001] symmetric tilt boundary", "note": "For Y as an interstitial, or on a site beside an interstitial Cu atom, at the boundary: its highest hop along [001] moves 5 atoms at once, by 7.8 Å in all, in a cell only 9.1 Å wide, so its barrier may depend on that width.", "r²SCAN": 0.79, "PBEsol": 0.64, "RPBE": 0.61}, {"member": "Σ5 (210)[001] symmetric tilt boundary", "note": "For Y in place of Cu, with one Cu vacancy, at the boundary: in this narrow cell it can travel through its periodic image, by a closed row of displaced atoms or by leaving a part of itself behind, which is no lone defect's route. Such forms, and the hops whose proposed paths do so, were set aside. For Y in place of Cu, with one Cu vacancy, at the boundary: its highest hop along [001] moves 4 atoms at once, by 9.6 Å in all, in a cell only 8.8 Å wide, so its barrier may depend on that width.", "r²SCAN": 0.37, "PBEsol": 0.36, "RPBE": 0.32}], "agreement": {"all methods": {"on_each_member's_sign": {"agree": 4, "disagree": 0}, "on_each_pair's_order": {"agree": 5, "disagree": 0, "too_close_to_tell": 1}}, "PBEsol against r²SCAN": {"on_each_member's_sign": {"agree": 4, "disagree": 0}, "on_each_pair's_order": {"agree": 5, "disagree": 0, "too_close_to_tell": 1}, "mean_difference": -0.0575, "mean_absolute_difference_as_percent_of_the_mean_size": 12.7, "mean_absolute_difference_in_changes_between_members_as_percent_of_their_mean_size": 17.9}, "RPBE against r²SCAN": {"on_each_member's_sign": {"agree": 4, "disagree": 0}, "on_each_pair's_order": {"agree": 6, "disagree": 0}, "mean_difference": -0.0875, "mean_absolute_difference_as_percent_of_the_mean_size": 18.8, "mean_absolute_difference_in_changes_between_members_as_percent_of_their_mean_size": 21.2}}}, {"quantity": "activation energy of that mover's dilute flux in the easiest direction less the perfect crystal's, in eV (with the segregation energy counted)", "methods_and_checks": ["r²SCAN forms and saddles in the DFT code, from a learned potential's search, with the other methods as single points on those structures, scaled to their own lattices. They're at 0 K, with one defect in a small periodic cell. Each activation energy counts from the lowest state in its own cell, so a boundary that binds the mover can have a higher one than the crystal and still carry more. H, B, C, N and O were made to travel only as interstitials. This sort missed its lab check, of activation energies in metals. Differences between guests in one metal were off by 0.41 eV, or 148% of their measured size. Differences between metals' self-diffusion were off by 0.50 eV, or 54% of their measured size. Most guests' measurements are of the triple product, which includes segregation, and were compared with the route's top over the guest in the perfect crystal. The median of three of our higher-energy boundaries stood for a polycrystal. Each was taken in its easiest direction, though a real polycrystal needs the harder ones too."], "members": [{"member": "Σ3 (111)[1-10] symmetric tilt boundary"}, {"member": "Σ11 (113)[1-10] symmetric tilt boundary", "note": "For Y in place of Cu, with one Cu vacancy, at the boundary: in this narrow cell it can travel through its periodic image, by a closed row of displaced atoms or by leaving a part of itself behind, which is no lone defect's route. Such forms, and the hops whose proposed paths do so, were set aside. ", "r²SCAN": -0.73, "PBEsol": -0.71, "RPBE": -0.62}, {"member": "Σ5 (310)[001] symmetric tilt boundary", "note": "For Y as an interstitial, or on a site beside an interstitial Cu atom, at the boundary: its highest hop along [001] moves 5 atoms at once, by 7.8 Å in all, in a cell only 9.1 Å wide, so its barrier may depend on that width.", "r²SCAN": -1.6, "PBEsol": -1.68, "RPBE": -1.37}, {"member": "Σ5 (210)[001] symmetric tilt boundary", "note": "For Y in place of Cu, with one Cu vacancy, at the boundary: in this narrow cell it can travel through its periodic image, by a closed row of displaced atoms or by leaving a part of itself behind, which is no lone defect's route. Such forms, and the hops whose proposed paths do so, were set aside. For Y in place of Cu, with one Cu vacancy, at the boundary: its highest hop along [001] moves 4 atoms at once, by 9.6 Å in all, in a cell only 8.8 Å wide, so its barrier may depend on that width.", "r²SCAN": -2.18, "PBEsol": -2.14, "RPBE": -1.8}]}]}